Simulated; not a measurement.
{"formula": "La2InSbO7", "space_group": "Imma", "property": "dielectric response", "method": {"name": "r²SCAN perturbation theory, at 0 K", "program": "dft", "known_error": "In our tests against measurements, in r²SCAN, electronic permittivities of main-group and closed-shell compounds were typically 4% too high (65 crystals), and static ones under 20 were 4% off (85, mostly measured at room temperature)."}, "notes": ["The indices and the reflectance, at normal incidence, hold well below the gap and above the vibrations, and the polarisability is by Clausius and Mossotti's relation. A single permittivity is a mean over directions, and the single index and the reflectance follow from the mean electronic permittivity. The principal indices are listed lowest first, and the birefringence is their spread.", "Tensors have x along a and y in the plane of a and b, and a Born tensor is that of the atom at its site's listed position, with a row for each direction of the field. An element's sites are numbered in the structure's order.", "The listed frequencies are harmonic, at Γ and transverse, with each degenerate set given once. Stability away from Γ wasn't calculated.", "The values leave out spin–orbit coupling.", "The remaining notes are on the crystal's structure and ground state.", "The gap in r²SCAN is typically 20 to 30% too narrow, by our tests."], "structure": {"cell": {"a": 7.546, "b": 7.673, "c": 10.758}, "sites": [["La", "4a", 0, 0, 0], ["La", "4c", 0.25, 0.25, 0.25], ["In", "4d", 0.25, 0.25, 0.75], ["Sb", "4b", 0, 0, 0.5], ["O", "4e", 0, 0.25, 0.1271], ["O", "4e", 0, 0.25, 0.4366], ["O", "4e", 0, 0.25, 0.8459], ["O", "16j", 0.1932, 0.0311, 0.6232]], "relaxed_in": "r²SCAN", "starting_structure": "a guess, made by putting other elements into another crystal's structure, and relaxing or resizing it with learned potentials"}, "values": {"static_permittivity": 17.2, "electronic_permittivity": 4.18, "ionic_permittivity": 13.0, "refractive_index": 2.05, "principal_refractive_indices": [2.043, 2.043, 2.05], "birefringence": 0.007, "reflectance_below_the_gap": 0.118, "electronic_polarisability_Å3_per_formula_unit": 19.1, "static_permittivity_tensor": [[17.4, 0, 0], [0, 17.1, 0], [0, 0, 17.0]], "electronic_permittivity_tensor": [[4.17, 0, 0], [0, 4.2, 0], [0, 0, 4.17]], "born_charges_e": [{"site": "La1", "mean": 4.1, "tensor": [[3.88, 0, 0], [0, 4.48, 0.11], [0, 0.14, 3.94]]}, {"site": "La2", "mean": 4.14, "tensor": [[4.27, 0, 0.36], [0, 3.86, 0], [0.36, 0, 4.29]]}, {"site": "In", "mean": 3.46, "tensor": [[3.23, 0, -0.13], [0, 3.61, 0], [-0.31, 0, 3.53]]}, {"site": "Sb", "mean": 4.84, "tensor": [[4.98, 0, 0], [0, 4.86, -0.66], [0, -0.33, 4.69]]}, {"site": "O1", "mean": -2.8, "tensor": [[-2.95, 0, 0], [0, -2.65, 0], [0, 0, -2.8]]}, {"site": "O2", "mean": -2.31, "tensor": [[-1.73, 0, 0], [0, -3.18, 0], [0, 0, -2.01]]}, {"site": "O3", "mean": -2.35, "tensor": [[-2.32, 0, 0], [0, -2.38, 0], [0, 0, -2.37]]}, {"site": "O4", "mean": -2.27, "tensor": [[-2.34, -0.01, -0.34], [-0.06, -2.15, -0.07], [-0.35, -0.05, -2.32]]}], "infrared_active_frequencies_cm-1": [57, 68, 93, 96, 102, 109, 138, 144, 144, 150, 153, 169, 176, 204, 213, 246, 258, 272, 272, 301, 308, 309, 330, 336, 354, 355, 373, 394, 398, 447, 510, 583, 591, 618, 667], "permittivity_that_each_adds": [0.04, 0.02, 0.56, 0.14, 0.57, 0.53, 0.21, 0.29, 0.38, 0.0, 0.1, 1.96, 1.02, 0.32, 0.58, 0.01, 0.53, 0.02, 0.08, 0.36, 0.0, 1.51, 1.11, 0.21, 0.34, 1.25, 0.04, 0.04, 0.2, 0.0, 0.16, 0.19, 0.09, 0.1, 0.02], "other_optical_frequencies_cm-1": [68, 100, 149, 184, 197, 212, 236, 272, 275, 288, 323, 324, 337, 368, 378, 391, 396, 444, 478, 489, 513, 514, 533, 542, 643, 649, 689, 722], "highest_polar_longitudinal_frequency_cm-1": 688}, "ground_state": {"method": "r²SCAN", "program": "dft", "energy_above_hull_meV_per_atom": 0, "magnetic_order": "none"}, "notes_on_the_results": {"notes": ["Of the 13.0 that the ions add to the mean permittivity, 1.96 comes from the vibration at 169 cm⁻¹ (kinetic energy 41% In, 32% O, 15% La and 12% Sb), 1.51 from that at 309 cm⁻¹ (61% O, 21% Sb and 10% In) and 1.25 from that at 355 cm⁻¹ (70% O, 17% Sb and 10% La). The lowest vibration that adds 0.1 or more is at 93 cm⁻¹ (48% In and 40% La), and adds 0.56. The polar vibrations' mean frequency, weighted by what each adds and taken over inverse squares, is 178 cm⁻¹.", "The lowest optical vibration's kinetic energy is 98% La, and the highest one's 100% O.", "The structure's symmetry forbids piezoelectricity."]}, "run_times": {"this_property": ["r²SCAN DFPT Γ-point phonons, permittivity and Born charges with their ground state (22 atoms, 48 k-points, further k-points of its own for the field's response): 78 s on 16 vCPUs (Intel Xeon)."]}}